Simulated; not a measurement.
{"subject": "Segregation of Al to the Σ9 (221)[1-10] symmetric tilt boundary of Cu (fcc)", "series": ["Guests at the Σ9 (221)[1-10] symmetric tilt boundary of Cu (fcc), in which the guest changes", "Al at the grain boundaries of Cu (fcc), in which the boundary changes", "Al at the Σ9 (221)[1-10] symmetric tilt boundary of fcc metals, in which the host changes"], "method": "Plane-wave PAW r²SCAN, at a cutoff of 450 eV, with no spin–orbit coupling, zero-point energy or entropy. The periodic cell has 160 sites and one guest for every 0.77 nm² of the boundary, 9.1 Å from its images. Its size is fixed, and its second boundary, whose atoms are held, is 12.2 Å away. The learned potential PET-MAD proposed forms at the boundary from 21 starts. r²SCAN relaxed 6 of those forms, mostly the likeliest to be lowest. The perfect crystal, in a cell of 108 sites, was searched likewise. The starts had the guest both on sites and in holes, and an atom that it replaces goes to the perfect crystal. A guest beside a vacancy wasn't tried, and a large one may lie lower there. Relaxations ran to 0.015 eV/Å, looser than the program's default, on 5 k-points with a Gaussian smearing of 0.25 eV. Each energy is a single point on 31 k-points, at a smearing of 0.15 eV, with a search for lower electronic states, extrapolated to no smearing. In those the program solves a few k-points and interpolates to the rest, which isn't its default, and the search's trials take a coarser mesh. The other cells' meshes are about as dense. The other methods are such single points on r²SCAN's lowest structures, scaled to their own volume of Cu: PBEsol (360 eV, lengths × 0.9964) and RPBE (360 eV, lengths × 1.0269). Neighbours are an element's atoms up to 1.25 times as far as its nearest. A segregation energy is a form's energy less that of the guest's lowest form in the perfect crystal, so a negative one means that the boundary binds it. Whether the guest would dissolve or precipitate isn't tested.", "known_errors": "In our tests on 14 cases in metals, twice the area moved the lowest segregation energy by 0.04 eV on average (6% of the mean size, and at most 0.20 eV), and the change in the work of separation by 0.05 eV on average (5% of the mean size, and at most 0.39 eV). Harder searches on other potentials found a form over 0.05 eV lower, in the bulk or at the boundary, in none of 40 random cases, and on the faces in 1 of 40.", "lab_check": "This sort missed its lab check, of segregation energies in metals. Differences between guests' enthalpies in one metal were off by 0.43 eV, or 139% of their measured size. The median of three of our higher-energy boundaries stood for a polycrystal. Ours is the lowest site's energy at 0 K, while a measurement is made hot, and averages over many sites.", "clean_boundary": {"method": "r²SCAN", "crystal": "fcc", "sigma": 9, "disorientation_deg": 38.94, "energy_J_m2": 0.876, "excess_volume_A": 0.25, "work_of_separation_J_m2": 2.66, "roomiest_hole_radius_A": 1.96, "roomiest_hole_radius_in_the_bulk_A": 1.79, "repeat_in_coincidence_cells": 1, "found_by": "A search of 1,177 trials on interatomic potentials, ranked by the learned PET-MAD, varied the grains' slide, the boundary's number of atoms and its repeat, at the crystal's composition. r²SCAN relaxed the lowest candidates, and this is the lowest of those that ended soundly, or the simplest that ties with it."}, "in_the_perfect_crystal": [{"form": "in place of Cu", "r²SCAN": {"site_without_the_guest": {"neighbours": "12 Cu at a mean 2.53 Å", "Voronoi_volume_A3": 11.4}, "guest_to_neighbours_A": {"Cu": [2.54, 2.54, 2.54, 2.54, 2.54, 2.54, 2.54, 2.54, 2.54, 2.54, 2.55, 2.55]}, "guest_Voronoi_volume_A3": 11.7, "largest_move_of_the_host_A": 0.02, "guest_Bader_charge_e": 1.75}}], "at_the_boundary": [{"form": "in place of Cu, 1.6 Å from the plane", "such_places_per_nm2": 10.43, "r²SCAN": {"site_without_the_guest": {"neighbours": "12 Cu at a mean 2.58 Å", "Voronoi_volume_A3": 12.1}, "guest_to_neighbours_A": {"Cu": [2.49, 2.5, 2.51, 2.51, 2.54, 2.54, 2.6, 2.6, 2.6, 2.61, 2.61, 3.02]}, "guest_Voronoi_volume_A3": 12.4, "largest_move_of_the_host_A": 0.06, "guest_Bader_charge_e": 1.7, "segregation_energy_eV": -0.02}}, {"form": "in place of Cu, 1.1 Å from the plane (the roomiest site)", "such_places_per_nm2": 10.43, "r²SCAN": {"site_without_the_guest": {"neighbours": "10 Cu at a mean 2.50 Å", "Voronoi_volume_A3": 12.4}, "guest_to_neighbours_A": {"Cu": [2.38, 2.47, 2.47, 2.55, 2.55, 2.59, 2.6, 2.6, 2.6, 2.61, 2.95]}, "guest_Voronoi_volume_A3": 12.8, "largest_move_of_the_host_A": 0.09, "guest_Bader_charge_e": 1.71, "segregation_energy_eV": 0.04}}, {"form": "in place of Cu, 2.2 Å from the plane", "such_places_per_nm2": 10.43, "r²SCAN": {"site_without_the_guest": {"neighbours": "11 Cu at a mean 2.52 Å", "Voronoi_volume_A3": 12.0}, "guest_to_neighbours_A": {"Cu": [2.49, 2.49, 2.51, 2.51, 2.54, 2.54, 2.54, 2.54, 2.57, 2.58, 2.6]}, "guest_Voronoi_volume_A3": 12.3, "largest_move_of_the_host_A": 0.07, "guest_Bader_charge_e": 1.73, "segregation_energy_eV": 0.04}}, {"form": "in place of Cu, 3.4 Å from the plane", "such_places_per_nm2": 10.43, "r²SCAN": {"site_without_the_guest": {"neighbours": "12 Cu at a mean 2.54 Å", "Voronoi_volume_A3": 11.5}, "guest_to_neighbours_A": {"Cu": [2.52, 2.53, 2.53, 2.54, 2.54, 2.55, 2.55, 2.56, 2.57, 2.57, 2.57, 2.58]}, "guest_Voronoi_volume_A3": 11.7, "largest_move_of_the_host_A": 0.06, "guest_Bader_charge_e": 1.74, "segregation_energy_eV": 0.04}}, {"form": "in place of Cu, 2.9 Å from the plane (the tightest site)", "such_places_per_nm2": 10.43, "r²SCAN": {"site_without_the_guest": {"neighbours": "12 Cu at a mean 2.52 Å", "Voronoi_volume_A3": 11.3}, "guest_to_neighbours_A": {"Cu": [2.47, 2.51, 2.53, 2.54, 2.54, 2.55, 2.55, 2.55, 2.55, 2.56, 2.56, 2.57]}, "guest_Voronoi_volume_A3": 11.6, "largest_move_of_the_host_A": 0.06, "guest_Bader_charge_e": 1.79, "segregation_energy_eV": 0.08}}, {"form": "in place of Cu, 0.5 Å from the plane", "such_places_per_nm2": 10.43, "r²SCAN": {"site_without_the_guest": {"neighbours": "10 Cu at a mean 2.47 Å", "Voronoi_volume_A3": 11.7}, "guest_to_neighbours_A": {"Cu": [2.39, 2.48, 2.49, 2.49, 2.5, 2.5, 2.5, 2.51, 2.55, 2.55]}, "guest_Voronoi_volume_A3": 12.1, "largest_move_of_the_host_A": 0.06, "guest_Bader_charge_e": 1.71, "segregation_energy_eV": 0.08}}], "lowest_form": {"segregation_energy_eV": {"r²SCAN": -0.02, "PBEsol": -0.05, "RPBE": -0.01}, "agreement": "In r²SCAN, PBEsol and RPBE the value is within 0.05 eV of zero."}, "cohesion": {"method": "The cell is parted at the weakest cut that was found for the clean boundary (others may be as weak) by 13 Å of vacuum, with a dipole correction, and relaxed. The change in the work of separation is the guest's energy on the faces less that in its lowest form at the boundary (Rice and Wang's measure), so a positive one strengthens it and a negative one embrittles it. This is ideal brittle parting, with no plasticity, and it matters only as far as the guest gathers there. r²SCAN relaxed 3 of the potential's forms on the faces.", "lab_check": "This sort passed its lab check, of the sign of a guest's effect on cohesion in metals. Most of those measurements are loose, and the size of the change is unchecked.", "with_the_guest_in_its_lowest_form_on_or_just_under_either_face": {"form": "in place of Cu, 0.9 Å beneath the outermost plane of a face, though open to the vacuum", "r²SCAN": {"site_without_the_guest": {"neighbours": "9 Cu at a mean 2.51 Å"}, "guest_to_neighbours_A": {"Cu": [2.5, 2.5, 2.51, 2.51, 2.54, 2.54, 2.64, 2.64, 2.65]}, "largest_move_of_the_host_A": 0.04, "guest_Bader_charge_e": 1.45, "change_in_work_function_eV": 0.01, "segregation_energy_eV": -0.15}, "change_in_work_of_separation_eV_per_guest": {"r²SCAN": -0.13, "PBEsol": -0.12, "RPBE": -0.02}, "at_this_coverage": {"r²SCAN": {"J_m2": -0.03, "percent_of_the_clean_work": -1.0}}, "agreement": "In r²SCAN and PBEsol it lowers the work of separation of the boundary. In RPBE the value is within 0.05 eV of zero. They span 0.11 eV, or 85% of the largest."}, "with_the_guest_left_where_that_cut_finds_it": "the same form"}, "structure": {"about": "The lowest form at the boundary, relaxed in r²SCAN, in Å, from the guest outwards. The boundary is normal to z.", "cell": [[5.057, 7.585, 0.0], [-5.057, 7.585, 0.0], [0.0, 0.0, 24.346]], "atoms": "Al 0.00 0.00 0.00; Cu 1.27 0.48 2.09; Cu -1.29 0.48 2.09; Cu -1.28 -2.04 -0.71; Cu 1.27 -2.04 -0.72; Cu -2.54 0.03 -0.03; Cu 2.54 0.03 -0.03; Cu -0.01 -0.78 -2.48; Cu -1.27 2.22 0.48; Cu 1.28 2.22 0.48; Cu 1.26 1.32 -1.87; Cu -1.27 1.32 -1.87; Cu -0.01 -1.57 2.58; Cu 0.00 -3.32 0.97; Cu 2.53 -0.78 -2.47; Cu -2.54 -0.78 -2.47; Cu 0.00 3.45 -1.34; Cu 2.53 -1.58 2.58; Cu -2.54 -1.57 2.58; Cu -0.01 1.79 3.76; Cu -2.53 -3.32 0.98; Cu 2.53 -3.32 0.98; Cu 3.79 0.48 2.08; Cu 0.00 -4.14 -1.35; Cu -3.81 0.48 2.08; Cu 0.00 4.26 0.98; Cu 1.25 -2.87 -3.11; Cu -1.28 -2.87 -3.11; Cu 3.79 1.32 -1.87; Cu -3.80 1.32 -1.87; Cu 1.25 0.48 -4.26; Cu -1.28 0.48 -4.25; Cu 2.52 3.45 -1.34; Cu -2.53 3.45 -1.34; Cu -0.01 2.59 -3.67; Cu 1.25 -0.33 4.39; Cu -1.28 -0.33 4.39; Cu 2.53 1.79 3.75; Cu -2.54 1.79 3.76; Cu 1.26 -3.74 3.08; Cu -1.27 -3.74 3.08; Cu 1.26 3.84 3.08; Cu -1.27 3.83 3.08; Cu -0.02 -1.60 -4.88; Cu 2.52 2.59 -3.67; Cu -2.54 2.59 -3.67; Cu -0.01 -2.47 4.91; Cu -1.25 -5.37 0.47; Cu 1.27 -5.37 0.47; Cu 3.78 0.48 -4.25; Cu 2.51 -1.60 -4.88; Cu -3.81 0.48 -4.25; Cu -2.55 -1.60 -4.88; Cu -1.26 5.56 -0.70; Cu 1.26 5.56 -0.70; Cu 1.25 4.72 -3.10; Cu -1.28 4.72 -3.10; Cu 3.78 -0.33 4.39; Cu -3.81 -0.33 4.39; Cu 2.52 -2.47 4.91; Cu -2.54 -2.47 4.91; Cu -0.01 -5.00 -3.68; Cu -0.02 0.94 6.15; Cu -0.02 1.75 -6.03; Cu 1.25 3.03 5.52; Cu -1.28 3.03 5.52; Cu -0.01 6.01 2.57; Cu 2.51 0.94 6.15; Cu -2.55 0.94 6.15; Cu 1.24 -3.71 -5.47; Cu -1.28 -3.71 -5.47; Cu 2.51 1.75 -6.03; Cu -2.55 1.75 -6.03; Cu 1.24 -0.34 -6.67; Cu -1.29 -0.34 -6.66; Cu 1.24 3.88 -5.46; Cu -1.28 3.88 -5.46; Cu -0.01 -5.79 3.75; Cu 1.25 -1.19 6.72; Cu -1.28 -1.19 6.72; Cu -0.01 5.12 4.91; Cu -0.01 6.81 -2.47; Cu 1.25 -4.55 5.52; Cu -1.28 -4.55 5.52; Cu 0.00 -7.55 -0.03; Cu 3.77 -0.34 -6.66; Cu -0.03 -2.43 -7.27; Cu -3.82 -0.34 -6.66; Cu -0.02 5.98 -4.88; Cu 3.78 -1.19 6.72; Cu -3.81 -1.19 6.72; Cu -0.02 -3.30 7.30; Cu 2.50 -2.43 -7.27; Cu -2.56 -2.43 -7.27; Cu 1.24 2.20 7.93; Cu -1.29 2.20 7.93; Cu -0.02 -5.84 -6.03; Cu 2.51 -3.30 7.30; Cu -2.55 -3.30 7.30; Cu 1.24 3.02 -7.79; Cu -1.29 3.02 -7.79; Cu -0.02 4.29 7.30; Cu -0.03 0.90 -8.44; Cu -0.02 0.09 8.51; Cu 2.50 0.90 -8.44; Cu -2.56 0.90 -8.43; Cu 2.51 0.09 8.51; Cu -2.55 0.09 8.51; Cu -0.03 5.15 -7.26; Cu -0.02 -6.65 6.15; Cu 1.24 -4.57 -7.79; Cu -1.29 -4.57 -7.79; Cu 1.23 -1.15 -9.09; Cu -1.30 -1.15 -9.09; Cu 1.24 -2.04 9.08; Cu -1.29 -2.04 9.08; Cu 1.24 -5.39 7.93; Cu -1.29 -5.39 7.93; Cu 3.76 -1.15 -9.09; Cu -3.83 -1.15 -9.09; Cu -0.04 -3.32 -9.60; Cu -0.03 3.46 9.71; Cu 1.23 2.21 -10.10; Cu -1.30 2.21 -10.10; Cu 2.49 -3.32 -9.60; Cu 1.24 1.36 10.31; Cu -2.56 -3.32 -9.60; Cu -1.29 1.36 10.31; Cu -0.04 4.26 -9.60; Cu -0.03 -4.13 9.71; Cu 2.50 3.46 9.71; Cu -2.56 3.46 9.71; Cu 1.24 5.55 9.08; Cu -1.29 5.55 9.08; Cu -0.03 -6.68 -8.44; Cu -0.03 -0.77 10.84; Cu 3.76 1.36 10.31; Cu -3.82 1.36 10.31; Cu 2.50 -0.77 10.84; Cu -2.56 -0.77 10.84; Cu -0.04 -1.58 -11.19; Cu -0.02 -7.50 8.51; Cu 1.23 -5.37 -10.10; Cu -1.30 -5.37 -10.10; Cu 2.49 -1.58 -11.19; Cu -2.56 -1.58 -11.19; Cu 1.23 0.47 -11.70; Cu -1.30 0.47 -11.70; Cu 1.23 -2.89 11.48; Cu -1.30 -2.89 11.48; Cu 3.76 0.47 -11.70; Cu -3.83 0.47 -11.70; Cu -0.04 2.64 12.14; Cu 1.23 4.70 11.48; Cu -1.30 4.70 11.48; Cu 2.49 2.64 12.14; Cu -2.56 2.64 12.14; Cu -0.04 6.01 -11.19; Cu -0.03 6.81 10.84; Cu -0.04 -4.94 12.14"}, "run_times": ["relaxations with the learned potential PET-MAD, which propose the guest's sites, 3 runs (108 to 160 atoms): 103 to 306 s each on 16 vCPUs (AMD EPYC, Intel Xeon).", "r²SCAN relaxation, 5 runs (108 to 160 atoms): 95 to 259 s each on 8 vCPUs (AMD EPYC).", "r²SCAN single point, with a search for lower electronic states, in the DFT code (108 atoms): 354 s on 16 vCPUs (AMD EPYC).", "r²SCAN single point, with a search for lower electronic states, in the DFT code, 11 runs (108 to 160 atoms): 31 to 85 s each on one H200.", "PBEsol stresses of the perfect crystal, for its lattice, in the DFT code (1 atoms): 4 s on 16 vCPUs (AMD EPYC).", "PBEsol single point, with a search for lower electronic states, in the DFT code, 2 runs (108 atoms): 319 to 424 s each on 8 vCPUs (AMD EPYC).", "RPBE stresses of the perfect crystal, for its lattice, in the DFT code (1 atoms): 5 s on 16 vCPUs (AMD EPYC).", "RPBE single point, with a search for lower electronic states, in the DFT code, 2 runs (108 atoms): 466 to 614 s each on 8 vCPUs (AMD EPYC).", "r²SCAN relaxation, 12 runs (160 atoms): 10 to 17 s each on one H200.", "PBEsol single point, with a search for lower electronic states, in the DFT code (160 atoms): 30 s on one H100.", "PBEsol single point, with a search for lower electronic states, in the DFT code, 3 runs (160 atoms): 25 to 37 s each on one H200.", "RPBE single point, with a search for lower electronic states, in the DFT code, 4 runs (160 atoms): 27 to 38 s each on one H200."]}